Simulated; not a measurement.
{"material": "F-43m BeS(110) on R-3 Ba₂BiSbO₆(11-20)", "family": "junctions of semiconductors and insulators", "design": {"substrate": "Ba2BiSbO6", "film": "BeS", "fit": 1}, "method": "One abrupt interface between two stoichiometric slabs in vacuum, at 0 K, with the film strained to the substrate. Indices are on the axes of each space group's standard setting. Each crystal was relaxed beforehand in r²SCAN+rVV10 in VASP. The learned potential PET-MAD ranked its faces and endings, and with D3 chose the arrangement, and but for magnetic metals and some other magnets set the film's thinning and inner displacements and each slab's far face, which DFT holds as they are. r²SCAN+rVV10 in our DFT code (PAW, 480 eV, dipole correction) relaxed up to 6 Å on each side of the interface, and the same atoms of each slab alone, for up to three pairs of endings. The values are those of the pair with the highest work of separation less the cost of its two cuts, which is the potential's less what the bare slabs gain in DFT. Band edges are those of the unstrained bulk crystals in HSE06, plus any spin–orbit shift from r²SCAN in VASP, lined up by the atoms' potentials in each slab's middle, and followed to the interface along any field there.", "check_against_measurements": {"summary": "The valence offsets were compared with published measurements on 103 pairs, whatever face was measured, and the conduction offsets on 40, many of them derived from measured gaps. They were 0.91 and 0.93 eV off (root mean square). Half of the valence offsets were within 0.38 eV, but 19 missed by over 1 eV, and the worst by 3.9 eV. Sorted afterwards, those with a face that is said to be made neutral by a partly filled plane, or with a warning of a field, did no better than predicting no change, and those with a gap of over 6 eV were about 1.2 eV off. The work and the dipole are unchecked. About a fifth of the library was added after this comparison: most of its magnets, ordered alloys and semimetals, every crystal of over 24 atoms, and those with Pr, Nd or a noble gas.", "properties": {"valence offset": {"bar": "missed, with a mean error in a change of 0.92 eV, against a bar of 0.35 and 1.76 for predicting no change", "least_change_taken_as_resolved": "0.95 eV"}, "conduction offset": {"bar": "missed, with a mean error in a change of 0.70 eV, against a bar of 0.35 and 1.42 for predicting no change", "least_change_taken_as_resolved": "0.95 eV"}}}, "warnings": ["Nothing tests how far the two crystals would react in time, or whether this interface could be grown. Other faces, endings or oxygen contents can give very different values."], "caution": "Some of these results are doubtful; see the notes after them.", "substrate": {"formula": "Ba2BiSbO6", "space_group": "R-3", "lattice_lengths_A": [6.066, 6.066, 14.669], "face": "(11-20)", "cells_in_the_ending": 1, "outer_planes_before_relaxing": "O₂, Ba₂BiSbO at 1.7 Å, O at 2.1 Å (the cut goes through a plane of O₃, and leaves it partly filled, with O₂)", "on_the_relaxed_bare_face": "each element's outermost atom lies at a depth of 0.0 Å for O, 0.8 Å for Bi, 1.1 Å for Ba and 1.3 Å for Sb", "hse06_gap_eV": 2.7, "r2scan_rvv10_gap_without_spin_orbit_coupling_eV": 2.34, "spin_orbit_coupling_included": true, "bare_ionisation_energy_eV": 5.76, "bare_electron_affinity_eV": 3.06}, "film": {"formula": "BeS", "space_group": "F-43m", "lattice_lengths_A": [4.865, 4.865, 4.865], "face": "(110)", "cells_in_the_ending": 1, "outer_planes_before_relaxing": "BeS, BeS at 1.7 Å", "on_the_relaxed_bare_face": "each element's outermost atom lies at a depth of 0.0 Å for S and 0.5 Å for Be", "note": "The lattice lengths are the unstrained crystal's, and the bare levels the strained film's.", "hse06_gap_eV": 4.08, "r2scan_rvv10_gap_without_spin_orbit_coupling_eV": 3.53, "spin_orbit_coupling_included": false, "bare_ionisation_energy_eV": 7.23, "bare_electron_affinity_eV": 3.15}, "fit": "3 cells of BeS(110) on 1 of Ba₂BiSbO₆(11-20), with [1-1-2] along [1-10-1], in 51.4 Å² and 126 atoms; the film is strained by +1.8% and +0.5% in the plane and −0.4% along its normal", "values": {"valence_offset_eV": 0.56, "conduction_offset_eV": 1.94, "work_of_separation_J_per_m2": 1.66, "shortest_distance_across_A": 1.56, "interface_dipole_eV": 2.03, "alignment": "staggered (type II), with the lower conduction edge in Ba₂BiSbO₆ and the higher valence edge in BeS"}, "standard_errors": {}, "definitions": {"valence_offset_eV": "The film's valence edge less the substrate's.", "conduction_offset_eV": "The film's conduction edge less the substrate's.", "work_of_separation_J_per_m2": "The energy to part the interface into two relaxed slabs, with the film still strained.", "shortest_distance_across_A": "The shortest distance between an atom of the substrate and one of the film.", "interface_dipole_eV": "How far joining raises the film's levels against the substrate's, from where a common vacuum level puts them."}, "search": ["the learned potential PET-MAD, with D3's dispersion, relaxed 32 placings of 2 pairs of endings, and has a work of separation of 1.77 J/m² for this one", "Ba₂BiSbO₆ ends, before relaxing and in one cell of its face, in O₂, Ba₂BiSbO at 1.7 Å, O at 2.1 Å (the cut goes through a plane of O₃, and leaves it partly filled, with O₂)", "BeS ends, before relaxing and in one cell of its face, in BeS, BeS at 1.7 Å"], "other_endings": ["in the same DFT with Ba₂BiSbO₆ ending in O₂, Ba₂BiSbO at 1.4 Å, O at 1.8 Å, O₃ at 2.9 Å (the cut goes through a plane of O₄, and leaves it partly filled, with O₂), which ranks 0.17 J/m² behind: valence offset −0.14 eV, conduction offset +1.24 eV, dipole +1.43 eV and work of separation 1.43 J/m², with a bare ionisation energy of 5.67 eV for Ba₂BiSbO₆ and Be–O nearest across (its joined cell's furthest atom, of O, moved 0.69 Å)"], "bonding": "shortest distance across 1.56 Å (Be–O, the film's atom first); contacts within 1.17 times their covalent radii and 0.7 Å of both atoms' shortest: Be–O 5.8 per nm² at 1.56–1.64 Å, S–Sb 1.9 per nm² at 2.65 Å, S–Bi 1.9 per nm² at 2.74 Å, S–Ba 3.9 per nm² at 2.90–3.42 Å", "structure": {"cell_A": [[6.014, 0.0, 0.0], [-0.103, 8.542, 0.0], [0.0, 0.0, 50.4]], "symbols": "O O O Ba Ba Bi Sb O O O O O O Ba Ba Bi Sb O O O O O O Ba Ba Bi Sb O O O O O O Ba Ba Bi Sb O O O O O O Ba Ba Bi Sb O O O O O O Ba Ba Bi Sb O O O Be S Be S Be S Be S Be S Be S Be S Be S Be S Be S Be S Be S Be S Be S Be S Be S Be S Be S Be S Be S Be S Be S Be S Be S Be S Be S Be S Be S Be S Be S Be S Be S Be S", "substrate_atoms": 60, "positions_from_the_learned_potential_A": [[5.29, 4.3, 7.21], [1.67, 0.01, 7.28], [3.27, 2.02, 8.43], [0.33, 2.19, 8.28], [0.26, 6.42, 8.32], [3.45, 4.27, 8.06], [3.13, 0.03, 8.49], [3.19, 6.58, 8.53], [2.1, 0.08, 10.14], [4.43, 4.21, 9.98], [4.99, 0.06, 9.11], [1.36, 4.19, 10.01], [-0.06, 6.31, 11.15], [2.94, 6.3, 11.33], [3.0, 2.32, 11.34], [0.09, 0.0, 11.39], [5.95, 4.31, 11.35], [5.94, 2.33, 11.58], [4.42, 4.46, 12.62], [1.65, 8.32, 12.87], [1.21, 4.49, 12.91], [4.45, 8.35, 13.16], [3.0, 1.98, 14.12], [5.98, 2.13, 14.41], [-0.07, 6.41, 14.41], [2.96, 4.27, 14.41], [3.01, 0.0, 14.41], [2.91, 6.56, 14.69], [1.46, 0.19, 15.66], [4.71, 4.05, 15.9], [4.26, 0.22, 15.94], [1.5, 4.08, 16.19], [-0.06, 6.25, 17.15], [2.92, 6.4, 17.44], [2.99, 2.14, 17.44], [6.01, 0.0, 17.44], [5.96, 4.27, 17.44], [5.97, 2.29, 17.73], [4.42, 4.46, 18.69], [1.65, 8.32, 18.93], [1.21, 4.49, 18.98], [4.45, 8.35, 19.22], [3.0, 1.98, 20.18], [5.95, 2.02, 20.48], [-0.06, 6.51, 20.48], [2.91, 4.25, 20.41], [2.92, 8.53, 20.48], [2.93, 6.52, 20.67], [1.54, 0.13, 21.77], [4.33, 4.08, 22.46], [4.41, 0.23, 21.92], [1.1, 3.88, 22.11], [5.8, 6.3, 23.13], [2.88, 6.33, 23.37], [2.84, 2.07, 23.35], [5.73, 8.43, 23.85], [5.92, 4.34, 23.6], [5.63, 2.5, 24.41], [1.49, 4.66, 24.73], [3.84, 8.21, 24.72], [2.87, 0.03, 42.7], [1.01, 7.68, 43.19], [0.04, 8.37, 41.46], [4.07, 7.65, 41.41], [3.04, 8.37, 39.69], [1.05, 7.66, 39.72], [0.04, 8.37, 38.01], [4.06, 7.65, 38.01], [3.05, 8.37, 36.29], [1.05, 7.65, 36.29], [0.04, 8.37, 34.58], [4.06, 7.65, 34.58], [3.05, 8.37, 32.87], [1.05, 7.65, 32.87], [0.04, 8.37, 31.16], [4.06, 7.65, 31.16], [3.06, 8.38, 29.46], [1.07, 7.67, 29.46], [0.08, 8.37, 27.73], [4.1, 7.65, 27.79], [3.18, 8.49, 26.08], [1.14, 7.57, 26.06], [4.84, 2.88, 42.7], [3.09, 1.99, 43.19], [2.12, 2.68, 41.46], [0.13, 1.96, 41.41], [5.12, 2.68, 39.69], [3.12, 1.96, 39.72], [2.11, 2.68, 38.01], [0.12, 1.96, 38.01], [5.12, 2.68, 36.29], [3.13, 1.96, 36.29], [2.11, 2.68, 34.58], [0.12, 1.96, 34.58], [5.12, 2.68, 32.87], [3.13, 1.96, 32.87], [2.11, 2.68, 31.16], [0.12, 1.96, 31.16], [5.13, 2.66, 29.41], [3.14, 1.95, 29.51], [2.1, 2.69, 27.83], [0.14, 1.95, 27.69], [5.09, 2.72, 25.93], [3.14, 2.0, 26.25], [0.8, 5.72, 42.7], [5.06, 4.84, 43.19], [4.09, 5.53, 41.46], [2.1, 4.81, 41.41], [1.07, 5.53, 39.69], [5.09, 4.81, 39.72], [4.08, 5.52, 38.01], [2.09, 4.81, 38.01], [1.08, 5.52, 36.29], [5.1, 4.81, 36.29], [4.08, 5.52, 34.58], [2.09, 4.81, 34.58], [1.08, 5.52, 32.87], [5.1, 4.81, 32.87], [4.08, 5.52, 31.16], [2.09, 4.81, 31.16], [1.05, 5.54, 29.46], [5.08, 4.8, 29.43], [4.0, 5.57, 27.77], [2.05, 4.81, 27.79], [1.0, 5.36, 26.05], [4.94, 4.86, 25.99]], "relaxed_positions_A": [[5.29, 4.3, 7.21], [1.67, 0.01, 7.28], [3.27, 2.02, 8.43], [0.33, 2.19, 8.28], [0.26, 6.42, 8.32], [3.45, 4.27, 8.06], [3.13, 0.03, 8.49], [3.19, 6.58, 8.53], [2.1, 0.08, 10.14], [4.43, 4.21, 9.98], [4.99, 0.06, 9.11], [1.36, 4.19, 10.01], [-0.06, 6.31, 11.15], [2.94, 6.3, 11.33], [3.0, 2.32, 11.34], [0.09, 0.0, 11.39], [5.95, 4.31, 11.35], [5.94, 2.33, 11.58], [4.42, 4.46, 12.62], [1.65, 8.32, 12.87], [1.21, 4.49, 12.91], [4.45, 8.35, 13.16], [3.0, 1.98, 14.12], [5.98, 2.13, 14.41], [-0.07, 6.41, 14.41], [2.96, 4.27, 14.41], [3.01, 0.0, 14.41], [2.91, 6.56, 14.69], [1.46, 0.19, 15.66], [4.71, 4.05, 15.9], [4.26, 0.22, 15.94], [1.5, 4.08, 16.19], [-0.06, 6.25, 17.15], [2.92, 6.4, 17.44], [2.99, 2.14, 17.44], [6.01, 0.0, 17.44], [5.96, 4.27, 17.44], [5.97, 2.29, 17.73], [4.42, 4.46, 18.69], [1.65, 8.32, 18.93], [1.21, 4.49, 18.98], [4.45, 8.35, 19.22], [3.0, 1.98, 20.17], [5.95, 2.01, 20.5], [-0.08, 6.5, 20.5], [2.89, 4.25, 20.43], [2.92, 8.53, 20.48], [2.92, 6.52, 20.65], [1.54, 0.12, 21.76], [4.35, 4.11, 22.44], [4.4, 0.21, 21.91], [1.11, 3.9, 22.09], [5.83, 6.32, 23.13], [2.88, 6.35, 23.37], [2.85, 2.08, 23.36], [5.76, 8.42, 23.87], [5.93, 4.35, 23.59], [5.63, 2.52, 24.39], [1.5, 4.66, 24.71], [3.87, 8.21, 24.71], [2.86, 0.04, 42.73], [1.01, 7.69, 43.21], [0.04, 8.38, 41.49], [4.06, 7.66, 41.44], [3.04, 8.38, 39.72], [1.04, 7.66, 39.74], [0.03, 8.38, 38.03], [4.05, 7.66, 38.03], [3.04, 8.38, 36.32], [1.05, 7.66, 36.32], [0.03, 8.38, 34.61], [4.05, 7.66, 34.61], [3.04, 8.38, 32.89], [1.05, 7.66, 32.89], [0.03, 8.38, 31.18], [4.05, 7.66, 31.18], [3.05, 8.39, 29.49], [1.06, 7.66, 29.47], [0.07, 8.37, 27.76], [4.1, 7.66, 27.8], [3.2, 8.49, 26.09], [1.15, 7.56, 26.06], [4.84, 2.88, 42.73], [3.08, 1.99, 43.21], [2.11, 2.68, 41.49], [0.12, 1.96, 41.44], [5.11, 2.68, 39.72], [3.12, 1.97, 39.74], [2.11, 2.68, 38.03], [0.11, 1.97, 38.03], [5.12, 2.68, 36.32], [3.12, 1.97, 36.32], [2.11, 2.68, 34.61], [0.11, 1.97, 34.61], [5.12, 2.68, 32.89], [3.12, 1.97, 32.89], [2.11, 2.68, 31.18], [0.11, 1.97, 31.18], [5.12, 2.66, 29.44], [3.13, 1.96, 29.52], [2.1, 2.69, 27.84], [0.13, 1.96, 27.69], [5.09, 2.73, 25.93], [3.14, 2.0, 26.24], [0.79, 5.73, 42.73], [5.05, 4.84, 43.21], [4.08, 5.53, 41.49], [2.09, 4.81, 41.44], [1.07, 5.53, 39.72], [5.09, 4.82, 39.74], [4.08, 5.53, 38.03], [2.08, 4.81, 38.03], [1.07, 5.53, 36.32], [5.09, 4.81, 36.32], [4.08, 5.53, 34.61], [2.08, 4.81, 34.61], [1.07, 5.53, 32.89], [5.09, 4.81, 32.89], [4.08, 5.53, 31.18], [2.08, 4.81, 31.18], [1.05, 5.54, 29.49], [5.08, 4.8, 29.45], [4.0, 5.57, 27.8], [2.05, 4.8, 27.8], [1.02, 5.33, 26.05], [4.96, 4.87, 26.0]], "largest_force_eV_per_A": 0.057}, "notes_on_the_results": {"known_limit": "Our DFT code often warns that a k-mesh, which is shifted off Γ, lacks the crystal's symmetry. For 107 bulk crystals with that warning, the HSE06 gaps were within 0.1 eV of VASP's. Its effect on the slabs is untested. Ba₂BiSbO₆'s gap here, which adds spin–orbit shifts from r²SCAN in VASP to HSE06's edges at a set of k-points, is probably wider than HSE06's own. ", "warnings": ["Ba₂BiSbO₆'s bare levels, and so the dipole, are those of its partly filled plane, and may be far from a real surface's. So may the line-up, where the crystals hardly bond."]}, "run_times": ["structure search with the learned potential PET-MAD and D3 (126 atoms): 272 s on 16 vCPUs (Intel Xeon).", "r²SCAN+rVV10 potentials and edges of a bulk crystal in our DFT code, 2 runs (2 to 10 atoms): 4 to 5 s each on 16 vCPUs (AMD EPYC).", "HSE06 band edges of a bulk crystal in our DFT code, 2 runs (2 to 10 atoms): 6 to 11 s each on 16 vCPUs (AMD EPYC, Intel Xeon).", "r²SCAN+rVV10 relaxation of a slab in our DFT code, 5 runs (60 to 126 atoms): 86 to 434 s each on 16 vCPUs (Intel Xeon).", "r²SCAN+rVV10 single point of a slab in our DFT code, 5 runs (60 to 126 atoms): 40 to 246 s each on 16 vCPUs (Intel Xeon)."]}